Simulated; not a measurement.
{"material": "amorphous Ge₃₇Ga₁₃Se₄₁.₅S₈.₅", "family": "chalcogenide glasses", "design": {"Ge": 37, "As": 0, "Sb": 0, "Si": 0, "Ga": 13, "chalcogens": {"Se": 83, "S": 17}}, "nominal_atomic_percent": {"Ge": 37, "Ga": 13, "Se": 41.5, "S": 8.5}, "method": "One small cell of this glass, which a learned potential quenched from the melt. r²SCAN-D3 in the DFT code relaxed the atoms without spin, in a cell whose volume the potential had set, and HSE06 was run on the result. A gap lies between a cell's highest filled and lowest empty levels at Γ. The gap without tail states leaves about four orbitals per hundred atoms out of each band. The formation energy is from the elements' crystals, with no correction. The quench is many orders of magnitude faster than any real melt's, and the glass has no hydrogen or pores, so a deposited film may be denser or lighter. This composition may crystallise or unmix when it is really melted. In tests r²SCAN-D3 lowered the potential's resting cells by 20 to 75 meV/atom, so the potential's structures are approximate.", "check_against_measurements": "None of these values has been checked against measurements.", "atoms_in_the_cell": {"Ga": 10, "Ge": 29, "S": 6, "Se": 32}, "shows_crystalline_order": false, "formation_energy_ev_per_atom": -0.255, "r2scan_gap_ev": 0.647, "r2scan_gap_without_tail_states_ev": 1.482, "hse06_gap_ev": 0.968, "hse06_gap_without_tail_states_ev": 1.848, "relaxation": {"converged": true, "steps": 15, "energy_change_ev": -2.797, "largest_force_left_ev_per_angstrom": 0.045}, "structure_from_the_learned_potential": {"cubic_cell_side_angstrom": 12.603, "positions_angstrom": {"Ga": [[0.207, 1.986, 7.855], [5.899, 4.263, 9.281], [3.758, 5.117, 3.708], [11.896, 8.23, 1.092], [1.967, 5.189, 7.245], [1.035, 5.203, 0.65], [2.626, 2.347, 4.715], [11.991, 8.779, 4.843], [3.144, 8.276, 6.042], [10.488, 3.402, 1.974]], "Ge": [[5.918, 8.755, 3.784], [3.22, 8.761, 0.828], [3.738, 12.479, 7.745], [9.126, 2.768, 6.383], [0.481, 11.91, 0.201], [7.056, 10.696, 0.048], [4.671, 10.973, 4.054], [11.678, 4.79, 10.112], [2.564, 3.593, 10.642], [3.369, 12.512, 11.72], [6.219, 6.913, 11.008], [4.538, 1.591, 1.958], [8.247, 8.943, 4.664], [2.561, 10.19, 2.982], [4.137, 3.496, 0.11], [11.555, 2.579, 11.169], [8.23, 11.359, 5.912], [8.752, 6.31, 7.382], [4.903, 9.814, 10.177], [9.829, 7.225, 0.166], [10.66, 11.893, 5.995], [11.277, 0.335, 3.808], [9.554, 1.023, 11.391], [6.319, 0.938, 7.628], [9.241, 6.623, 4.042], [0.827, 12.02, 2.74], [9.551, 12.577, 1.96], [7.39, 12.378, 10.825], [7.568, 8.276, 0.034]], "S": [[3.308, 5.281, 1.366], [8.108, 8.484, 6.863], [0.176, 6.501, 2.172], [4.663, 10.602, 0.006], [2.252, 1.331, 2.672], [1.679, 8.501, 4.262]], "Se": [[10.672, 0.882, 7.843], [2.032, 7.428, 7.896], [8.695, 2.034, 0.945], [6.037, 7.519, 1.733], [7.871, 5.055, 5.31], [7.486, 1.087, 5.334], [9.224, 5.461, 1.816], [12.244, 4.385, 7.727], [5.385, 1.101, 10.768], [11.144, 2.726, 4.191], [9.902, 6.31, 10.54], [11.939, 10.099, 6.811], [2.771, 11.069, 9.625], [0.985, 1.647, 10.161], [3.912, 7.642, 10.901], [4.924, 2.996, 4.115], [12.558, 2.967, 0.747], [6.403, 6.513, 8.582], [7.455, 11.419, 2.306], [4.344, 10.391, 6.432], [11.04, 9.696, 2.86], [4.874, 6.869, 5.063], [1.175, 5.775, 10.903], [7.497, 11.542, 8.434], [6.185, 4.531, 11.736], [0.92, 9.475, 12.337], [1.77, 0.798, 6.373], [10.507, 11.582, 12.506], [3.636, 3.724, 8.436], [1.658, 4.596, 4.845], [7.681, 2.743, 8.694], [11.29, 6.537, 5.24]]}}, "structure_relaxed_by_dft": {"cubic_cell_side_angstrom": 12.603, "positions_angstrom": {"Ga": [[0.519, 1.911, 7.932], [5.923, 4.393, 8.904], [3.724, 5.192, 3.693], [11.849, 8.225, 1.153], [2.232, 5.109, 7.24], [0.911, 5.122, 0.81], [2.672, 2.367, 4.664], [12.162, 8.781, 4.856], [3.071, 8.266, 6.016], [10.348, 3.444, 2.032]], "Ge": [[5.93, 8.923, 3.779], [3.032, 8.819, 1.07], [3.78, 12.346, 7.839], [9.478, 2.999, 6.346], [0.304, 11.951, 0.003], [6.862, 10.617, 12.484], [4.686, 11.203, 4.211], [11.693, 4.415, 10.292], [2.87, 4.184, 10.481], [3.08, 12.363, 11.589], [5.98, 6.766, 11.027], [4.516, 1.57, 1.902], [8.285, 9.172, 4.621], [2.61, 10.39, 3.071], [3.94, 3.492, 0.168], [11.882, 1.969, 11.099], [8.375, 11.393, 6.064], [9.321, 6.468, 7.233], [4.682, 9.625, 10.168], [9.792, 7.136, 0.076], [10.809, 11.846, 6.183], [11.382, 0.286, 3.897], [9.224, 1.275, 11.626], [6.451, 1.192, 7.39], [9.126, 6.743, 4.066], [0.766, 12.028, 2.543], [9.47, 12.406, 2.146], [7.16, 12.534, 10.827], [7.388, 8.132, 12.562]], "S": [[3.17, 5.312, 1.405], [8.316, 8.541, 6.801], [12.537, 6.407, 2.276], [4.476, 10.54, 12.579], [2.166, 1.442, 2.608], [1.774, 8.492, 4.142]], "Se": [[11.008, 0.79, 8.036], [1.888, 7.354, 7.806], [8.503, 1.972, 1.42], [5.942, 7.522, 1.775], [8.023, 5.097, 5.435], [7.989, 1.229, 5.314], [9.034, 5.506, 1.843], [12.51, 4.273, 7.847], [5.052, 1.087, 10.846], [11.232, 2.738, 4.177], [9.705, 5.826, 10.633], [12.308, 10.137, 6.782], [2.554, 10.874, 9.59], [1.672, 1.901, 10.14], [3.731, 7.494, 10.958], [4.932, 3.045, 3.948], [12.377, 2.914, 0.777], [6.502, 6.696, 8.714], [7.322, 11.279, 2.191], [4.369, 10.257, 6.492], [11.118, 9.733, 2.908], [4.893, 6.913, 5.038], [0.872, 5.814, 11.118], [7.363, 11.666, 8.541], [6.041, 4.394, 11.561], [0.775, 9.447, 12.315], [1.795, 0.741, 6.237], [10.235, 11.669, 12.548], [4.089, 3.613, 7.545], [1.668, 4.603, 4.852], [7.76, 2.881, 8.684], [11.206, 6.557, 5.287]]}}, "run_times": ["a learned potential's quench at 0.5 K/ps in LAMMPS, 4 melts to a run, 4 runs (400 atoms): 7,527 to 7,670 s each on 4 vCPUs (AMD EPYC).", "a learned potential's quench of 6 small cells in LAMMPS (79 atoms): 335 s on 4 vCPUs (AMD EPYC).", "r²SCAN-D3 relaxation, 6 runs (77 to 80 atoms): 99 to 265 s each on 16 vCPUs (AMD EPYC, Intel Xeon).", "r²SCAN-D3 single point, 6 runs (77 to 80 atoms): 8 to 15 s each on 16 vCPUs (AMD EPYC).", "HSE06 single point, 6 runs (77 to 80 atoms): 23 to 38 s each on 16 vCPUs (AMD EPYC)."]}